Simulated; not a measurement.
{"series": "Adsorption of EtSH on H-ended Si, beyond DFT", "what_changes": "the face", "about": "These values are gathered from the members' own records, and the series may have further members that aren't given here. A pair of members is compared in the methods that have both. The methods disagree on it if two put it in opposite orders, each by more than any stated margin, and it's otherwise too close to tell if one is within that margin. Signs are counted likewise. A percentage is null where the mean size is within the margin. Agreement between methods doesn't show that they're right.", "quantities": [{"quantity": "adsorption energy, in eV", "methods_and_checks": ["Plane-wave PAW DFT, with one adsorbate in a periodic slab's cell. A learned potential proposed the poses, r²SCAN+rVV10 relaxed the best, and the other functionals took its lowest structure, which they relaxed again on metals and left as it was elsewhere, so another form may be lower in them. Each value is for the lowest structure found in which the adsorbate stays whole, counted from the clean slab and the free adsorbate, and is negative for binding. A member that reacted in every start, or in effect in its lowest structure, is missing. Reactions weren't searched for and no barrier was calculated, so a member with no remark on a lower product may be only metastable too. Members can also differ in their cell, as each one's coverage shows, and unlike surfaces in their slab's thickness and in how fully they're ended. The methods beyond DFT are single points on r²SCAN+rVV10's structures. The RPA takes the whole slab and PBEsol's orbitals, and rSE adds renormalised single excitations. A CCSD(T)-corrected value is RPA+rSE's on the slab, or failing that r²SCAN+rVV10's, plus CCSD(T)'s difference from it on a capped cluster."], "members": [{"member": "Si(100)-(2×1), with one H on each dimer atom", "note": "0.8 per nm²; no bond to the surface; in r²SCAN+rVV10 its class is unchecked against measurements; in RPA+rSE its class is unchecked against measurements", "RPA+rSE": -0.3, "RPA": -0.22, "r²SCAN+rVV10": -0.28, "rev-vdW-DF2": -0.28, "RPBE-D3": -0.27, "HSE06-D3": -0.38, "ωB97M-V": -0.36}, {"member": "Si(111), with one H on each top Si atom", "note": "0.9 per nm²; no bond to the surface; in r²SCAN+rVV10 its class is unchecked against measurements; in CCSD(T) its class is unchecked against measurements", "CCSD(T)-corrected": -0.25, "RPA+rSE": -0.25, "RPA": -0.18, "r²SCAN+rVV10": -0.25, "rev-vdW-DF2": -0.26, "RPBE-D3": -0.27, "HSE06-D3": -0.34, "ωB97M-V": -0.31}], "agreement": {"margin": 0.05, "all methods": {"on_each_member's_sign": {"agree": 2, "disagree": 0}, "on_each_pair's_order": {"agree": 0, "disagree": 0, "too_close_to_tell": 1}}, "RPA against RPA+rSE": {"on_each_member's_sign": {"agree": 2, "disagree": 0}, "on_each_pair's_order": {"agree": 0, "disagree": 0, "too_close_to_tell": 1}, "mean_difference": 0.075, "mean_absolute_difference_as_percent_of_the_mean_size": 27.3, "mean_absolute_difference_in_changes_between_members_as_percent_of_their_mean_size": null}, "r²SCAN+rVV10 against RPA+rSE": {"on_each_member's_sign": {"agree": 2, "disagree": 0}, "on_each_pair's_order": {"agree": 0, "disagree": 0, "too_close_to_tell": 1}, "mean_difference": 0.01, "mean_absolute_difference_as_percent_of_the_mean_size": 3.6, "mean_absolute_difference_in_changes_between_members_as_percent_of_their_mean_size": null}, "rev-vdW-DF2 against RPA+rSE": {"on_each_member's_sign": {"agree": 2, "disagree": 0}, "on_each_pair's_order": {"agree": 0, "disagree": 0, "too_close_to_tell": 1}, "mean_difference": 0.005, "mean_absolute_difference_as_percent_of_the_mean_size": 5.5, "mean_absolute_difference_in_changes_between_members_as_percent_of_their_mean_size": null}, "RPBE-D3 against RPA+rSE": {"on_each_member's_sign": {"agree": 2, "disagree": 0}, "on_each_pair's_order": {"agree": 0, "disagree": 0, "too_close_to_tell": 1}, "mean_difference": 0.005, "mean_absolute_difference_as_percent_of_the_mean_size": 9.1, "mean_absolute_difference_in_changes_between_members_as_percent_of_their_mean_size": null}, "HSE06-D3 against RPA+rSE": {"on_each_member's_sign": {"agree": 2, "disagree": 0}, "on_each_pair's_order": {"agree": 0, "disagree": 0, "too_close_to_tell": 1}, "mean_difference": -0.085, "mean_absolute_difference_as_percent_of_the_mean_size": 30.9, "mean_absolute_difference_in_changes_between_members_as_percent_of_their_mean_size": null}, "ωB97M-V against RPA+rSE": {"on_each_member's_sign": {"agree": 2, "disagree": 0}, "on_each_pair's_order": {"agree": 0, "disagree": 0, "too_close_to_tell": 1}, "mean_difference": -0.06, "mean_absolute_difference_as_percent_of_the_mean_size": 21.8, "mean_absolute_difference_in_changes_between_members_as_percent_of_their_mean_size": null}}}]}